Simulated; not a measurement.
{"formula": "Sr2GeP2", "space_group": "P2_1/c", "property": "effective masses", "method": {"name": "r²SCAN+rVV10 without spin–orbit coupling or phonons, as the bare bands' conductivity masses, averaged over each edge's carriers at 300 K", "program": "The DFT code and BoltzTraP2 26.3.1", "known_error": "In our tests against HSE06 with spin–orbit coupling, r²SCAN's mean masses were 8% off for the electrons of 12 semiconductors and 13% off for the holes of nine, which were mostly too light."}, "notes": ["A carrier's mass is the harmonic mean over directions.", "The distance to the next band is the least at one k-point, among the states within 0.1 eV of the edge.", "Spin–orbit coupling splits a degenerate valence top, and can make the holes' density-of-states mass lighter.", "Coordinates of k are in the reciprocal axes of the conventional cell."], "caution": "The crystal's structure or ground state is in some doubt; see the notes after the results.", "structure": {"cell": {"a": 8.212, "b": 9.046, "c": 7.192, "beta": 105.63}, "sites": [["Sr", "4e", 0.0047, 0.1377, 0.2576], ["Sr", "4e", 0.474, 0.6636, 0.1002], ["Ge", "4e", 0.354, 0.036, 0.9777], ["P", "4e", 0.2309, 0.605, 0.6665], ["P", "4e", 0.2437, 0.1067, 0.6647]], "relaxed_in": "r²SCAN+rVV10", "starting_structure": "a guess, made by putting other elements into another crystal's structure, and relaxing or resizing it with learned potentials"}, "values": {"electron_mass_mₑ": 0.57, "electron_masses_by_direction_mₑ": {"at 4° from c": 0.29, "along b": 0.62, "at 4° from the normal to the bc plane": 4.0}, "electron_density_of_states_mass_mₑ": 1.5, "effective_density_of_conduction_states_at_300_K_per_cm3": 4.4e+19, "conduction_bottom_at": "near k = (0.19, 0, 0.39)", "distance_to_the_next_conduction_band_eV": 0.15, "hole_mass_mₑ": 1.2, "hole_masses_by_direction_mₑ": {"at 9° from the normal to the ab plane": 0.76, "at 9° from a": 1.4, "along b": 1.9}, "hole_density_of_states_mass_mₑ": 1.8, "effective_density_of_valence_states_at_300_K_per_cm3": 6e+19, "valence_top_at": "zone-boundary point k = (0, 0.5, 0)", "distance_to_the_next_valence_band_eV": 0.0}, "ground_state": {"method": "r²SCAN+rVV10", "program": "dft", "energy_above_hull_meV_per_atom": 20, "magnetic_order": "none"}, "notes_on_the_results": {"notes": ["Two bands meet at the valence top.", "The remaining notes are on the crystal's structure and ground state.", "At its size, the gap in r²SCAN+rVV10 is typically 20 to 40% too narrow, by our tests, and can be under half the real one."]}, "run_times": {"this_property": ["r²SCAN+rVV10 single point with band energies, 7 runs (20 atoms, 48 k-points): from 11 s (bands at 2 k-points) to 47 s (bands at 320 k-points) on 16 vCPUs (AMD EPYC), summing to 3.6 min.", "BoltzTraP2, band interpolation and Boltzmann transport (20 atoms, 4 bands, 777 irreducible k-points): 23 s on 4 vCPUs (Intel Xeon).", "Together these used 59 vCPU-minutes."]}}